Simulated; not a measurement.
{"formula": "Ta2Pd3S8", "space_group": "Pbam", "property": "lattice thermal conductivity", "of": {"temperature_K": 300}, "method": {"name": "the phonons' Boltzmann equation with three-phonon, four-phonon and isotope scattering, and wave-like tunnelling between branches, on forces from r²SCAN", "program": "The DFT code, phono3py 4.13 and FourPhonon 1.3, with our own scripts for the force constants", "known_error": "In our test of r²SCAN near 300 K on 44 crystals that are bonded in three dimensions, it lay typically 13% above single crystals' measured values and 50% above polycrystals', and one in ten was off by a factor of 2."}, "notes": ["The conductivity is a mean over directions, for the perfect lattice as it is at 0 K, whether or not that survives to this temperature.", "The force constants were fitted to the forces in 54 randomly displaced supercells, with Born charges found by perturbation theory with r²SCAN.", "The strongest bonds set the cubic forces' share, which says little of a loosely held atom.", "The carriers' medians are weighted by the heat that each mode carries, and that of the free path needn't be the product of the other two. These medians follow whichever modes still carry the heat, so more scattering can raise them.", "The carriers' speed along a direction is only its part that way, and the figures that name no direction are of the mean.", "Branches are counted from the lowest at each wavevector.", "The phonons' mesh has 225 wavevectors, and a listed mode's share of the heat is that of all its equivalent wavevectors together. The modes nearest Γ also stand for the longer waves that the mesh misses, so their shares, and those of the lowest frequencies, depend on the mesh.", "Tunnelling between branches is in the conductivity, and is left out of the shares of the heat and of the medians.", "The grains' walls are taken to scatter every phonon. The values by axis within one grain include tunnelling.", "The crystal is taken as perfectly ordered, and any mixing of its elements on one kind of site, as in a solid solution, would usually lower the conductivity, and greatly if their masses differ widely.", "An element's sites are numbered in the order in which the structure lists them.", "Wavevectors q are in the reciprocal axes of the conventional cell.", "The values leave out spin–orbit coupling."], "values": {"conductivity_W_per_m_K": 15, "conductivity_by_axis_W_per_m_K": {"a": 4.6, "b": 3.2, "c": 38}, "isotopically_pure_conductivity_W_per_m_K": 16, "conductivity_in_100_nm_grains_W_per_m_K": 7.6, "conductivity_by_axis_within_one_100_nm_grain_W_per_m_K": {"a": 1.5, "b": 1.3, "c": 20}, "frequency_below_which_heat_is_carried_in_100_nm_grains_cm-1": {"50%": 72, "90%": 135}, "percent_of_heat_by_the_lowest_three_branches_in_100_nm_grains": 27, "lattice_thermal_diffusivity_mm2_per_s": 8.6, "isochoric_heat_capacity_MJ_per_m3_K": 1.76, "heat_carriers": {"median_free_path_nm": 100, "median_speed_km_per_s": 2.2, "median_lifetime_ps": 41, "percent_of_heat_capacity_that_carries_half_the_heat": 2.2}, "heat_carriers_along_the_best_direction": {"median_speed_km_per_s": 2.3, "median_lifetime_ps": 28, "percent_of_heat_capacity_that_carries_half_the_heat": 2.2}, "heat_carriers_along_the_worst_direction": {"median_speed_km_per_s": 1.3, "median_lifetime_ps": 83, "percent_of_heat_capacity_that_carries_half_the_heat": 0.19}, "frequency_below_which_heat_is_carried_cm-1": {"50%": 48, "90%": 121}, "percent_of_heat_by_frequency_cm-1": {"0 to 20": 13, "20 to 40": 23, "40 to 60": 22, "60 to 80": 14, "80 to 100": 10, "100 to 120": 7, "120 to 140": 6, "over 140": 5}, "percent_of_heat_by_branch": {"1": 16, "2": 12, "3": 14, "4": 7, "5": 7, "6": 4, "7 to 78": 40}, "modes_that_carry_the_most_heat": [{"branch": 3, "at": "q = (1/5, 0, 1/15)", "equivalent_wavevectors": 4, "frequency_cm-1": 34, "speed_km_per_s": 3.8, "lifetime_ps": 150, "percent_of_heat": 3.3}, {"branch": 1, "at": "q = (1/5, 0, 0)", "equivalent_wavevectors": 2, "frequency_cm-1": 10, "speed_km_per_s": 1.6, "lifetime_ps": 1200, "percent_of_heat": 2.6}, {"branch": 3, "at": "q = (0, 0, 1/15)", "equivalent_wavevectors": 2, "frequency_cm-1": 32, "speed_km_per_s": 4.0, "lifetime_ps": 140, "percent_of_heat": 2.1}, {"branch": 2, "at": "q = (0, 0, 1/15)", "equivalent_wavevectors": 2, "frequency_cm-1": 10, "speed_km_per_s": 1.9, "lifetime_ps": 540, "percent_of_heat": 1.6}, {"branch": 1, "at": "q = (1/5, 1/3, 1/15)", "equivalent_wavevectors": 8, "frequency_cm-1": 18, "speed_km_per_s": 1.9, "lifetime_ps": 130, "percent_of_heat": 1.4}, {"branch": 8, "at": "q = (1/5, 1/3, 1/15)", "equivalent_wavevectors": 8, "frequency_cm-1": 49, "speed_km_per_s": 3.2, "lifetime_ps": 56, "percent_of_heat": 1.3}, {"branch": 7, "at": "q = (1/5, 1/3, 1/15)", "equivalent_wavevectors": 8, "frequency_cm-1": 48, "speed_km_per_s": 3.1, "lifetime_ps": 59, "percent_of_heat": 1.3}, {"branch": 3, "at": "q = (2/5, 1/3, 1/15)", "equivalent_wavevectors": 8, "frequency_cm-1": 36, "speed_km_per_s": 2.7, "lifetime_ps": 67, "percent_of_heat": 1.2}], "heat_capacity_weighted_anharmonic_linewidth_percent_of_frequency": 0.63, "cubic_forces_at_classical_thermal_displacements_percent_of_harmonic": 15, "four_phonon_percent_of_heat_carrying_phonons_scattering": 5, "tunnelling_percent_of_conductivity": 1}, "structure": {"cell": {"a": 10.639, "b": 14.773, "c": 3.452}, "sites": [["Pd", "2a", 0, 0, 0], ["Pd", "4g", 0.1391, 0.2758, 0], ["Ta", "4h", 0.1994, 0.8776, 0.5], ["S", "4g", 0.0341, 0.8441, 0], ["S", "4g", 0.2202, 0.9982, 0], ["S", "4h", 0.0724, 0.3737, 0.5], ["S", "4h", 0.2349, 0.7152, 0.5]], "relaxed_in": "r²SCAN", "starting_structure": "a guess, made by putting other elements into another crystal's structure, and relaxing or resizing it with learned potentials"}, "ground_state": {"method": "r²SCAN", "program": "dft", "energy_above_hull_meV_per_atom": 0, "magnetic_order": "none"}, "notes_on_the_results": {"notes": ["The conductivity would be 6% higher without four-phonon scattering, and 11% lower in the relaxation-time approximation.", "Our own correction for the longest sound waves, which phono3py's mesh samples poorly, gives 8% of the conductivity.", "By the fitted force constants, the lowest optical mode at Γ is 23 cm⁻¹, moving the atoms mostly along c, with 45% of its kinetic energy on Ta, 30% on S and 26% on Pd (26% on Pd2); and the lowest mode of the waves that double the cell, at q = (0, 1/2, 0), is 15 cm⁻¹, moving the atoms mostly along c, with 41% of its kinetic energy on Ta, 31% on Pd (24% on Pd2) and 28% on S. Under 40 cm⁻¹ the fit can be off by tens of cm⁻¹, and can hide a weak instability. A mode can be low because its atoms are heavy, so these shares needn't show which atom is held most loosely.", "A separate calculation of its harmonic spectrum, by frozen waves, found no imaginary mode at its own wavevectors.", "The remaining notes are on the crystal's structure and ground state.", "At its size, the gap in r²SCAN is typically 20 to 40% too narrow, by our tests, and can be under half the real one."]}, "run_times": {"this_property": ["Drawing of randomly displaced supercells: 3 s on 4 vCPUs (Intel Xeon).", "r²SCAN single point, 58 runs: from 12 s (78 atoms, 5 k-points) to 3.6 min (130 atoms, 12 k-points) on 16 vCPUs, summing to 52 min.", "r²SCAN DFPT permittivity and Born charges with their ground state (26 atoms, 60 k-points, further k-points of its own for the field's response): 4.3 min on 16 vCPUs (Intel Xeon).", "phono3py and FourPhonon, phonon Boltzmann transport with three-phonon scattering and randomly sampled four-phonon processes, after a fit of force constants to given forces (26 atoms, 225 three-phonon q-points): 4.2 min on 16 vCPUs (AMD EPYC).", "Together these used 16 vCPU-hours."]}}